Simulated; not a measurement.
{"series": "Local modes of B_Al–Zr_Al in wurtzite AlN, by charge", "what_changes": "the charge", "about": "These values are gathered from the members' own records, and the series may have further members that aren't given here. A pair of members is compared in the methods that have both. The methods disagree on it if two put it in opposite orders, each by more than any stated margin, and it's otherwise too close to tell if one is within that margin. Signs are counted likewise. A percentage is null where the mean size is within the margin. Agreement between methods doesn't show that they're right.", "quantities": [{"quantity": "the harmonic wavenumber of the highest local vibrational mode of the defect's light atoms and their neighbours, in cm⁻¹", "methods_and_checks": ["Plane-wave PAW DFT in VASP, by finite displacements, in cells of 64 to 224 sites. Each method relaxes the defect itself, on one fixed lattice. A mode counts as local only outside the host's phonon bands, so a defect with none may still vibrate faster than one whose mode lies in a gap between them. Another method's value is for the mode that is highest in r²SCAN, though it may not be that method's own highest. It's r²SCAN's value times their ratio, which may be from a smaller cell or fewer k-points. A small v is a vacancy. For modes of heavier atoms, r²SCAN passed a check against 45 measured lines in semiconductors, with none in an oxide. It found no mode for one. Its harmonic values of the rest were 2.0% off on average and 9% at worst, and its changes between defects in one host were 8% off, with the right sign in 269 of the 270 that were over 3%. HSE06 was about 2% off, and PBEsol and RPBE 3 to 4% too low."], "members": [{"member": "-1", "note": "In r²SCAN it lies 26% above the host's phonon bands. The light atom with the largest share is B (62%), which is nearest to N at 1.44 Å and N at 1.54 Å.", "r²SCAN": 1135.0, "HSE06": 1148.0, "PBEsol": 1100.0, "RPBE": 1107.0}, {"member": "+1", "note": "In r²SCAN it lies in the gap between the host's phonon bands, from 577 to 623 cm⁻¹. The light atom with the largest share is B (10%), which is nearest to N at 1.64 Å and N at 1.67 Å. Its form may be metastable in r²SCAN.", "r²SCAN": 604.0, "HSE06": 599.0, "RPBE": 596.0}], "agreement": {"margin": 10.0, "all methods": {"on_each_member's_sign": {"agree": 2, "disagree": 0}, "on_each_pair's_order": {"agree": 1, "disagree": 0}}, "HSE06 against r²SCAN": {"on_each_member's_sign": {"agree": 2, "disagree": 0}, "on_each_pair's_order": {"agree": 1, "disagree": 0}, "mean_difference": 4.0, "mean_absolute_difference_as_percent_of_the_mean_size": 1.0, "mean_absolute_difference_in_changes_between_members_as_percent_of_their_mean_size": 3.4}, "RPBE against r²SCAN": {"on_each_member's_sign": {"agree": 2, "disagree": 0}, "on_each_pair's_order": {"agree": 1, "disagree": 0}, "mean_difference": -18.0, "mean_absolute_difference_as_percent_of_the_mean_size": 2.1, "mean_absolute_difference_in_changes_between_members_as_percent_of_their_mean_size": 3.8}}}]}